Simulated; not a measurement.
{"formula": "La6Al2SiSe14", "space_group": "P3", "property": "orbital make-up of the electronic states", "method": {"name": "r²SCAN+rVV10, with Löwdin's projections of the states", "program": "our DFT code", "known_error": "In our tests on 61 crystals, our DFT code and VASP agreed within 0.05 eV on a centre and 1 point on a share nine times in ten, but another choice of orbitals often changes a share by 10 to 60% of itself, and typically moves a centre by 0.1 eV, or by 0.3 for an early metal's d and 0.7 for a metal's p."}, "notes": ["Our DFT code projects the states on free atoms' orbitals, made orthogonal by Löwdin's method, and our own script averages over energy, so counts and shares are approximate.", "A shell's centre is the mean energy of the middle 80% of its filled states, over all its element's atoms, and its marks are the means around their 10% and 90% points. Its count includes its share of the bonds, so a formally empty shell has one too.", "Energies are from the valence-band top, and states are counted down to −12 eV, or −17 for La 5d, Al 3p, Si 3p and Se 4p. A shell may have gaps between its marks, so its centre is a mean and needn't be a level. Weight in a distant band can pull a mark far out, and the centre too.", "The shares of the highest filled and the lowest empty state are means over any states that are degenerate with them. Those within 0.3 eV can differ, since a flatter band nearby can outweigh that state.", "The rest of the states lies in shells that aren't named, such as most elements' outer s, or in no orbital, as between the atoms. Most metals' empty p shells aren't projected on, so their neighbours' counts and shares take in part of that weight.", "The d shell of La is wide enough to take in part of the neighbours' states, so its weight in the filled states can be too high.", "The f shell of La is empty in the free atom, so its count is mixed in from other states, and its weight in the filled states depends much on the projection.", "r²SCAN puts the empty f levels of La too low, so their share of the lowest empty states can be too high.", "These states are calculated without spin–orbit coupling, which would split Se 4p.", "The remaining notes are on the crystal's structure and ground state.", "The gap in r²SCAN+rVV10 is typically 20 to 30% too narrow, by our tests."], "values": {"filled_shells": {"La 5d": {"electrons_per_atom": 1.8, "centre_eV": null, "lower_mark_eV": null, "upper_mark_eV": -1.1}, "La 4f": {"electrons_per_atom": 0.2, "centre_eV": -1.42, "lower_mark_eV": -3.4, "upper_mark_eV": -0.5}, "Al 3p": {"electrons_per_atom": 1.7, "centre_eV": null, "lower_mark_eV": null, "upper_mark_eV": -1.9}, "Si 3p": {"electrons_per_atom": 2.3, "centre_eV": null, "lower_mark_eV": null, "upper_mark_eV": -2.8}, "Se 4p": {"electrons_per_atom": 4.6, "centre_eV": -2.13, "lower_mark_eV": -4.4, "upper_mark_eV": -0.7}}, "shares_within_0.3_eV_of_the_valence_band_top_percent": {"Se 4p": 90, "La 4f": 3, "La 5d": 3, "Al 3p": 1, "the rest": 3}, "shares_within_0.3_eV_of_the_conduction_band_bottom_percent": {"La 5d": 57, "La 4f": 16, "Se 4p": 8, "Si 3p": 1, "Al 3p": 1, "the rest": 17}, "shares_of_the_highest_filled_state_percent": {"Se 4p": 93, "La 4f": 2, "La 5d": 2, "the rest": 3}, "shares_of_the_lowest_empty_state_percent": {"La 5d": 69, "La 4f": 11, "Se 4p": 3, "Si 3p": 2, "Al 3p": 1, "the rest": 14}}, "structure": {"cell": {"a": 10.645, "c": 6.149}, "sites": [["La", "3d", 0.1064, 0.2995, 0], ["La", "3d", 0.4659, 0.4363, 0.5136], ["Al", "1a", 0, 0, 0.5901], ["Al", "1b", "1/3", "2/3", 0.7364], ["Si", "1c", "2/3", "1/3", 0.094], ["Se", "1a", 0, 0, 0.2113], ["Se", "1c", "2/3", "1/3", 0.7288], ["Se", "3d", 0.0982, 0.5758, 0.9699], ["Se", "3d", 0.1818, 0.4287, 0.5038], ["Se", "3d", 0.2383, 0.1473, 0.7328], ["Se", "3d", 0.4403, 0.189, 0.234]], "relaxed_in": "r²SCAN+rVV10", "starting_structure": "a guess, made by putting other elements into another crystal's structure, and relaxing or resizing it with learned potentials"}, "ground_state": {"method": "r²SCAN+rVV10", "program": "our DFT code", "energy_above_hull_meV_per_atom": 0, "magnetic_order": "none"}, "notes_on_the_results": {"notes": ["Part of La 5d lies far down, among the s bands, which pull its lower mark down to −11.3 eV, and can pull its centre too, which comes out at −3.21 eV, so neither is given as a value.", "Part of Al 3p lies far down, among the s bands, which pull its lower mark down to −12.9 eV, and can pull its centre too, which comes out at −6.01 eV, so neither is given as a value.", "Part of Si 3p lies far down, among the s bands, which pull its lower mark down to −12.7 eV, and can pull its centre too, which comes out at −6.24 eV, so neither is given as a value."]}, "run_times": {"this_property": ["Our DFT code, r²SCAN+rVV10 single point with density of states (23 atoms, 36 k-points, 324-point k-mesh for the density of states): 2.1 min on 16 vCPUs (AMD EPYC)."]}}